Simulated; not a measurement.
{"material": "R-3m Bi(0001) on Fddd Ag₂SO₄(001)", "family": "metals on semiconductors and insulators", "design": {"substrate": "Ag2SO4", "film": "Bi", "fit": 1}, "method": "One abrupt interface between two stoichiometric slabs in vacuum, at 0 K, with the film strained to the substrate. Indices are on the axes of each space group's standard setting. Each crystal was relaxed beforehand in r²SCAN+rVV10 in VASP. The learned potential PET-MAD ranked its faces and endings, and with D3 chose the arrangement, and but for magnetic metals and some other magnets set the film's thinning and inner displacements and each slab's far face, which DFT holds as they are. r²SCAN+rVV10 in our DFT code (PAW, 480 eV, dipole correction) relaxed up to 6 Å on each side of the interface, and the same atoms of each slab alone, for up to three pairs of endings. The values are those of the pair with the highest work of separation less the cost of its two cuts, which is the potential's less what the bare slabs gain in DFT. Band edges are those of the unstrained bulk crystals in HSE06, plus any spin–orbit shift from r²SCAN in VASP, lined up by the atoms' potentials in each slab's middle, and followed to the interface along any field there.", "check_against_measurements": {"summary": "The barriers were compared with published measurements on 249 pairs, whatever face was measured and with a pair's two barriers related by its measured gap, and were 0.45 eV off for electrons and 0.53 for holes (root mean square), with the largest misses on wide gaps. Their differences between two substrates under one metal beat predicting none, though for electrons only narrowly without the gaps of over 5 eV, but those between two metals on one substrate didn't: they were 0.44 eV off against 0.38, though 70% of those measured at 0.2 eV or more had the right sign. The works were compared with those of 62 pairs, mostly from liquid drops on ceramics or glass and then raised by 28% (the median by which the solid metals' calculated surface energies exceed their liquids' measured surface tensions), and were 0.76 J/m² too high on average, most of all on nitrides, SiC and diamond, and their differences were worse than predicting none (1.04 against 0.54 J/m²). The dipole is unchecked. Where two metals' barriers were calculated to differ by 0.65 eV or more, the measured difference was typically a third of that, so a ranking of metals is the calculation's, and may not hold in real contacts. The 25 electron barriers that were calculated at 0.6 eV or less, with 1.5 eV or more for holes, were 0.5 eV too low on average. About a fifth of the library was added after this comparison: most of its magnets, ordered alloys and semimetals, every crystal of over 24 atoms, and those with Pr, Nd or a noble gas. Eleven electron barriers with those metals, seven of them Cr's, were then 0.77 eV off, or 0.43 without Cr on BN, which was 2.2 eV too low. Three more were stopped unfinished.", "properties": {"electron barrier": {"bar": "missed, with an error in a change of substrate of 0.63 eV, against a bar of 0.40 and 1.31 for predicting no change", "least_change_taken_as_resolved": "0.65 eV"}, "hole barrier": {"bar": "missed, with an error in a change of substrate of 0.80 eV, against a bar of 0.40 and 1.71 for predicting no change", "least_change_taken_as_resolved": "0.8 eV"}}, "failed": {"a barrier's change between two metals on one substrate": "an error of 0.44 eV, against a bar of 0.40 and 0.38 for predicting no change", "work of separation": "an error in a change of 1.04 J/m², against a bar of 0.45 and 0.54 for predicting no change"}}, "known_limit": "Against measurements of liquid metals on crystals with a gap, this method's works of separation did worse than predicting no change. They are those of ideal, clean faces, and can be many times the measured ones, above all on diamond, SiC and nitrides. Our DFT code often warns that a k-mesh, which is shifted off Γ, lacks the crystal's symmetry. For 107 bulk crystals with that warning, the HSE06 gaps were within 0.1 eV of VASP's. Its effect on the slabs is untested.", "warnings": ["Nothing tests how far the two crystals would react in time, or whether this interface could be grown. Other faces, endings or oxygen contents can give very different values."], "caution": "Some of these results are doubtful; see the notes after them.", "substrate": {"formula": "Ag2SO4", "space_group": "Fddd", "lattice_lengths_A": [5.774, 10.155, 12.617], "face": "(001)", "cells_in_the_ending": 1, "outer_planes_before_relaxing": "O₂, Ag₂S at 0.9 Å, O₂ at 1.7 Å", "on_the_relaxed_bare_face": "each element's outermost atom lies at a depth of 0.0 Å for O, 0.7 Å for Ag and 0.8 Å for S", "hse06_gap_eV": 3.16, "r2scan_rvv10_gap_without_spin_orbit_coupling_eV": 1.77, "spin_orbit_coupling_included": true, "bare_ionisation_energy_eV": 6.85, "bare_electron_affinity_eV": 3.69}, "film": {"formula": "Bi", "space_group": "R-3m", "lattice_lengths_A": [4.524, 4.524, 12.052], "face": "(0001)", "cells_in_the_ending": 1, "outer_planes_before_relaxing": "Bi, Bi at 1.6 Å", "note": "The lattice lengths are the unstrained crystal's, and the bare levels the strained film's.", "bare_work_function_eV": 3.88}, "fit": "7 cells of Bi(0001) on 4 of Ag₂SO₄(001), with [5-4-10] along [100], in 117.3 Å² and 210 atoms; the film is strained by −2.0% and −3.5% in the plane and +4.1% along its normal", "values": {"electron_barrier_eV": 1.16, "hole_barrier_eV": 2.0, "work_of_separation_J_per_m2": 0.57, "shortest_distance_across_A": 2.88, "interface_dipole_eV": -0.96}, "standard_errors": {"electron_barrier_eV": 0.07, "hole_barrier_eV": 0.07, "interface_dipole_eV": 0.07}, "definitions": {"electron_barrier_eV": "The substrate's conduction edge less the Fermi level.", "hole_barrier_eV": "The Fermi level less the substrate's valence edge.", "work_of_separation_J_per_m2": "The energy to part the interface into two relaxed slabs, with the film still strained.", "shortest_distance_across_A": "The shortest distance between an atom of the substrate and one of the film.", "interface_dipole_eV": "How far joining raises the film's levels against the substrate's, from where a common vacuum level puts them.", "standard_errors": "Rough allowances for tied endings, a field in a slab, charge in r²SCAN's bands or a semimetal's gap on the k-mesh. They aren't statistical, and leave out the method's own error."}, "search": ["the learned potential PET-MAD, with D3's dispersion, relaxed 32 placings, and has a work of separation of 0.49 J/m² for this one", "Ag₂SO₄ ends, before relaxing and in one cell of its face, in O₂, Ag₂S at 0.9 Å, O₂ at 1.7 Å", "Bi ends, before relaxing and in one cell of its face, in Bi, Bi at 1.6 Å"], "other_endings": [], "bonding": "shortest distance across 2.88 Å (Bi–O, the film's atom first); contacts within 1.17 times their covalent radii and 0.7 Å of both atoms' shortest: Bi–Ag 6.0 per nm² at 2.92–3.21 Å", "structure": {"cell_A": [[11.549, 0.0, 0.0], [-5.774, 10.155, 0.0], [0.0, 0.0, 43.2]], "symbols": "O O Ag Ag S O O O O Ag Ag S O O O O Ag Ag S O O O O Ag Ag S O O O O Ag Ag S O O O O Ag Ag S O O O O Ag Ag S O O O O Ag Ag S O O O O Ag Ag S O O O O Ag Ag S O O O O Ag Ag S O O O O Ag Ag S O O O O Ag Ag S O O O O Ag Ag S O O O O Ag Ag S O O O O Ag Ag S O O O O Ag Ag S O O O O Ag Ag S O O O O Ag Ag S O O O O Ag Ag S O O O O Ag Ag S O O O O Ag Ag S O O O O Ag Ag S O O O O Ag Ag S O O Bi Bi Bi Bi Bi Bi Bi Bi Bi Bi Bi Bi Bi Bi Bi Bi Bi Bi Bi Bi Bi Bi Bi Bi Bi Bi Bi Bi Bi Bi Bi Bi Bi Bi Bi Bi Bi Bi Bi Bi Bi Bi", "substrate_atoms": 168, "positions_from_the_learned_potential_A": [[2.29, 1.65, 6.6], [0.59, 3.42, 6.6], [-1.37, 4.31, 7.52], [4.27, 0.81, 7.53], [1.44, 2.54, 7.43], [2.32, 3.41, 8.29], [0.58, 1.67, 8.3], [-0.85, 4.21, 9.89], [3.74, 0.87, 9.89], [2.84, 3.27, 10.67], [0.04, 1.81, 10.67], [2.89, 0.0, 10.74], [2.04, 0.87, 11.6], [0.84, 4.21, 11.6], [-0.6, 1.67, 13.04], [3.49, 3.41, 13.04], [1.44, 4.38, 13.9], [1.44, 0.7, 13.9], [4.33, 2.54, 13.9], [-0.6, 3.41, 14.76], [3.49, 1.67, 14.76], [2.04, 4.21, 16.2], [0.84, 0.87, 16.2], [-0.0, 3.24, 17.05], [2.89, 1.84, 17.05], [5.77, 0.0, 17.05], [4.93, 0.87, 17.91], [-2.04, 4.21, 17.91], [2.33, 1.54, 19.41], [0.85, 3.47, 19.43], [-1.33, 4.23, 20.13], [4.52, 0.76, 20.23], [1.54, 2.46, 20.28], [2.45, 3.17, 21.23], [0.53, 1.69, 21.06], [-0.91, 4.11, 22.45], [2.97, 0.01, 21.85], [3.23, 3.49, 23.57], [0.03, 1.58, 23.42], [3.04, 0.08, 23.31], [2.41, 1.32, 23.84], [0.84, 3.83, 24.07], [-0.6, 6.73, 6.6], [-2.29, 8.5, 6.6], [-4.26, 9.39, 7.52], [1.38, 5.89, 7.53], [-1.44, 7.62, 7.43], [-0.57, 8.48, 8.29], [-2.31, 6.75, 8.3], [-3.74, 9.29, 9.89], [0.85, 5.94, 9.89], [-0.05, 8.35, 10.67], [-2.84, 6.89, 10.67], [-0.0, 5.08, 10.74], [-0.84, 5.95, 11.6], [-2.04, 9.29, 11.6], [-3.49, 6.75, 13.04], [0.6, 8.48, 13.04], [-1.44, 9.46, 13.9], [-1.44, 5.78, 13.9], [1.44, 7.62, 13.9], [-3.49, 8.48, 14.76], [0.6, 6.75, 14.76], [-0.84, 9.29, 16.2], [-2.04, 5.95, 16.2], [-2.89, 8.31, 17.05], [-0.0, 6.92, 17.05], [2.89, 5.08, 17.05], [2.04, 5.95, 17.91], [-4.93, 9.29, 17.91], [-0.65, 6.6, 19.47], [-2.16, 8.5, 19.47], [-4.36, 9.27, 20.25], [1.53, 5.85, 20.26], [-1.43, 7.53, 20.34], [-0.53, 8.26, 21.26], [-2.4, 6.75, 21.17], [-3.46, 9.06, 23.89], [0.89, 5.78, 22.61], [0.06, 8.25, 23.77], [-2.59, 6.86, 23.58], [0.02, 4.84, 23.36], [-0.79, 5.63, 24.34], [4.46, 0.05, 23.78], [8.06, 1.65, 6.6], [6.37, 3.42, 6.6], [4.4, 4.31, 7.52], [10.04, 0.81, 7.53], [7.22, 2.54, 7.43], [8.09, 3.41, 8.29], [6.35, 1.67, 8.3], [4.92, 4.21, 9.89], [9.51, 0.87, 9.89], [8.61, 3.27, 10.67], [5.82, 1.81, 10.67], [8.66, 0.0, 10.74], [7.82, 0.87, 11.6], [6.62, 4.21, 11.6], [5.17, 1.67, 13.04], [9.26, 3.41, 13.04], [7.22, 4.38, 13.9], [7.22, 0.7, 13.9], [10.1, 2.54, 13.9], [5.17, 3.41, 14.76], [9.26, 1.67, 14.76], [7.82, 4.21, 16.2], [6.62, 0.87, 16.2], [5.77, 3.24, 17.05], [8.66, 1.84, 17.05], [11.55, 0.0, 17.05], [10.7, 0.87, 17.91], [3.73, 4.21, 17.91], [7.89, 1.63, 19.39], [6.34, 3.5, 19.42], [4.1, 4.45, 20.19], [10.06, 0.88, 20.13], [7.17, 2.61, 20.26], [8.15, 3.42, 21.03], [6.34, 1.82, 21.21], [5.65, 4.63, 21.98], [9.55, 0.85, 22.43], [8.62, 3.41, 23.39], [5.77, 2.04, 23.5], [8.62, 0.1, 23.31], [7.95, 1.09, 24.21], [6.57, 4.31, 24.2], [5.18, 6.73, 6.6], [3.48, 8.5, 6.6], [1.52, 9.39, 7.52], [7.15, 5.89, 7.53], [4.33, 7.62, 7.43], [5.21, 8.48, 8.29], [3.46, 6.75, 8.3], [2.03, 9.29, 9.89], [6.63, 5.94, 9.89], [5.73, 8.35, 10.67], [2.93, 6.89, 10.67], [5.77, 5.08, 10.74], [4.93, 5.95, 11.6], [3.73, 9.29, 11.6], [2.29, 6.75, 13.04], [6.37, 8.48, 13.04], [4.33, 9.46, 13.9], [4.33, 5.78, 13.9], [7.22, 7.62, 13.9], [2.29, 8.48, 14.76], [6.37, 6.75, 14.76], [4.93, 9.29, 16.2], [3.73, 5.95, 16.2], [2.89, 8.31, 17.05], [5.77, 6.92, 17.05], [8.66, 5.08, 17.05], [7.82, 5.95, 17.91], [0.84, 9.29, 17.91], [5.05, 6.76, 19.53], [3.47, 8.58, 19.47], [1.29, 9.4, 20.21], [7.16, 5.92, 20.3], [4.27, 7.71, 20.38], [5.22, 8.55, 21.19], [3.38, 6.96, 21.29], [1.82, 9.51, 22.54], [6.54, 6.54, 23.23], [5.82, 8.81, 23.59], [2.62, 7.01, 23.83], [5.8, 5.24, 23.31], [4.44, 5.44, 23.93], [3.65, 9.28, 24.13], [5.65, 0.06, 36.6], [3.16, 0.55, 34.94], [4.79, 2.5, 32.33], [5.61, 0.1, 30.67], [4.04, 5.02, 28.02], [4.72, 2.6, 26.29], [2.35, 2.96, 36.6], [-0.14, 3.45, 34.94], [1.49, 5.41, 32.33], [2.31, 2.99, 30.66], [0.61, 7.78, 28.33], [1.58, 5.64, 26.42], [-4.25, 8.77, 36.6], [4.81, 9.26, 34.94], [0.67, 1.05, 32.33], [-4.29, 8.79, 30.66], [-0.11, 3.53, 27.92], [0.5, 1.04, 26.32], [-0.95, 5.87, 36.6], [-3.44, 6.35, 34.94], [-1.81, 8.31, 32.33], [-1.0, 5.88, 30.67], [3.1, 0.58, 27.84], [-1.64, 8.28, 26.36], [9.77, 1.51, 36.6], [7.28, 2.0, 34.94], [8.92, 3.96, 32.33], [9.73, 1.57, 30.67], [-3.41, 6.38, 27.92], [8.91, 3.9, 26.33], [3.17, 7.32, 36.6], [0.69, 7.81, 34.94], [2.32, 9.76, 32.33], [3.14, 7.34, 30.68], [7.17, 2.09, 28.05], [2.16, 9.7, 26.63], [6.47, 4.41, 36.6], [3.98, 4.9, 34.94], [5.62, 6.86, 32.33], [6.44, 4.44, 30.66], [4.74, 9.34, 28.17], [5.61, 7.05, 26.41]], "relaxed_positions_A": [[2.29, 1.65, 6.6], [0.59, 3.42, 6.6], [-1.37, 4.31, 7.52], [4.27, 0.81, 7.53], [1.44, 2.54, 7.43], [2.32, 3.41, 8.29], [0.58, 1.67, 8.3], [-0.85, 4.21, 9.89], [3.74, 0.87, 9.89], [2.84, 3.27, 10.67], [0.04, 1.81, 10.67], [2.89, 0.0, 10.74], [2.04, 0.87, 11.6], [0.84, 4.21, 11.6], [-0.6, 1.67, 13.04], [3.49, 3.41, 13.04], [1.44, 4.38, 13.9], [1.44, 0.7, 13.9], [4.33, 2.54, 13.9], [-0.6, 3.41, 14.76], [3.49, 1.67, 14.76], [2.04, 4.21, 16.2], [0.84, 0.87, 16.2], [0.0, 3.24, 17.05], [2.89, 1.84, 17.05], [5.77, 0.0, 17.05], [4.93, 0.87, 17.91], [-2.04, 4.21, 17.91], [2.31, 1.5, 19.36], [0.79, 3.4, 19.36], [-1.33, 4.32, 20.12], [4.54, 0.77, 20.23], [1.51, 2.41, 20.22], [2.4, 3.16, 21.16], [0.53, 1.62, 21.02], [-0.8, 4.13, 22.38], [2.97, -0.02, 21.77], [3.28, 3.5, 23.48], [0.02, 1.65, 23.38], [3.06, 0.08, 23.23], [2.44, 1.34, 23.72], [0.94, 3.88, 24.03], [-0.6, 6.73, 6.6], [-2.29, 8.5, 6.6], [-4.26, 9.39, 7.52], [1.38, 5.89, 7.53], [-1.44, 7.62, 7.43], [-0.57, 8.48, 8.29], [-2.31, 6.75, 8.3], [-3.74, 9.29, 9.89], [0.85, 5.94, 9.89], [-0.05, 8.35, 10.67], [-2.84, 6.89, 10.67], [-0.0, 5.08, 10.74], [-0.84, 5.95, 11.6], [-2.04, 9.29, 11.6], [-3.49, 6.75, 13.04], [0.6, 8.48, 13.04], [-1.44, 9.46, 13.9], [-1.44, 5.78, 13.9], [1.44, 7.62, 13.9], [-3.49, 8.48, 14.76], [0.6, 6.75, 14.76], [-0.84, 9.29, 16.2], [-2.04, 5.95, 16.2], [-2.89, 8.31, 17.05], [0.0, 6.92, 17.05], [2.89, 5.08, 17.05], [2.04, 5.95, 17.91], [-4.93, 9.29, 17.91], [-0.62, 6.64, 19.4], [-2.16, 8.51, 19.42], [-4.37, 9.19, 20.26], [1.51, 5.72, 20.23], [-1.39, 7.58, 20.28], [-0.46, 8.32, 21.16], [-2.31, 6.78, 21.15], [-3.43, 9.08, 23.86], [0.95, 5.83, 22.57], [0.05, 8.22, 23.63], [-2.56, 6.83, 23.56], [0.1, 4.87, 23.31], [-0.73, 5.61, 24.31], [4.49, 0.05, 23.67], [8.06, 1.65, 6.6], [6.37, 3.42, 6.6], [4.4, 4.31, 7.52], [10.04, 0.81, 7.53], [7.22, 2.54, 7.43], [8.09, 3.41, 8.29], [6.35, 1.67, 8.3], [4.92, 4.21, 9.89], [9.51, 0.87, 9.89], [8.61, 3.27, 10.67], [5.82, 1.81, 10.67], [8.66, 0.0, 10.74], [7.82, 0.87, 11.6], [6.62, 4.21, 11.6], [5.17, 1.67, 13.04], [9.26, 3.41, 13.04], [7.22, 4.38, 13.9], [7.22, 0.7, 13.9], [10.1, 2.54, 13.9], [5.17, 3.41, 14.76], [9.26, 1.67, 14.76], [7.82, 4.21, 16.2], [6.62, 0.87, 16.2], [5.77, 3.24, 17.05], [8.66, 1.84, 17.05], [11.55, 0.0, 17.05], [10.7, 0.87, 17.91], [3.73, 4.21, 17.91], [7.87, 1.68, 19.36], [6.39, 3.6, 19.37], [4.16, 4.34, 20.26], [10.03, 0.75, 20.11], [7.18, 2.69, 20.22], [8.18, 3.46, 21.01], [6.29, 1.96, 21.18], [5.8, 5.04, 21.79], [9.49, 0.89, 22.35], [8.74, 3.35, 23.35], [5.78, 2.02, 23.5], [8.59, 0.1, 23.23], [7.95, 1.05, 24.18], [6.57, 4.23, 23.95], [5.18, 6.73, 6.6], [3.48, 8.5, 6.6], [1.52, 9.39, 7.52], [7.15, 5.89, 7.53], [4.33, 7.62, 7.43], [5.21, 8.48, 8.29], [3.46, 6.75, 8.3], [2.03, 9.29, 9.89], [6.63, 5.94, 9.89], [5.73, 8.35, 10.67], [2.93, 6.89, 10.67], [5.77, 5.08, 10.74], [4.93, 5.95, 11.6], [3.73, 9.29, 11.6], [2.29, 6.75, 13.04], [6.37, 8.48, 13.04], [4.33, 9.46, 13.9], [4.33, 5.78, 13.9], [7.22, 7.62, 13.9], [2.29, 8.48, 14.76], [6.37, 6.75, 14.76], [4.93, 9.29, 16.2], [3.73, 5.95, 16.2], [2.89, 8.31, 17.05], [5.77, 6.92, 17.05], [8.66, 5.08, 17.05], [7.82, 5.95, 17.91], [0.84, 9.29, 17.91], [5.02, 6.7, 19.43], [3.49, 8.57, 19.4], [1.38, 9.52, 20.18], [7.24, 6.08, 20.22], [4.25, 7.65, 20.29], [5.19, 8.46, 21.13], [3.34, 6.92, 21.19], [1.79, 9.52, 22.48], [6.62, 6.6, 23.46], [5.84, 8.9, 23.52], [2.65, 7.01, 23.96], [5.87, 5.34, 23.23], [4.49, 5.45, 23.79], [3.64, 9.26, 24.0], [5.62, 0.06, 36.56], [3.13, 0.55, 34.9], [4.77, 2.5, 32.28], [5.58, 0.1, 30.62], [3.99, 4.95, 28.04], [4.68, 2.59, 26.22], [2.32, 2.96, 36.56], [-0.17, 3.45, 34.9], [1.47, 5.4, 32.28], [2.29, 2.98, 30.61], [0.53, 7.76, 28.32], [1.54, 5.64, 26.43], [-4.28, 8.76, 36.56], [4.78, 9.25, 34.9], [0.64, 1.05, 32.28], [-4.31, 8.79, 30.61], [-0.17, 3.49, 27.85], [0.44, 1.0, 26.22], [-0.98, 5.86, 36.56], [-3.47, 6.35, 34.9], [-1.83, 8.3, 32.28], [-1.04, 5.87, 30.63], [3.04, 0.55, 27.76], [-1.66, 8.26, 26.28], [9.75, 1.51, 36.56], [7.26, 2.0, 34.9], [8.89, 3.95, 32.28], [9.71, 1.56, 30.61], [-3.48, 6.37, 27.83], [8.87, 3.9, 26.22], [3.15, 7.31, 36.56], [0.66, 7.8, 34.9], [2.29, 9.75, 32.28], [3.12, 7.34, 30.63], [7.14, 2.06, 27.94], [2.11, 9.6, 26.58], [6.45, 4.41, 36.56], [3.96, 4.9, 34.9], [5.59, 6.85, 32.28], [6.42, 4.44, 30.62], [4.7, 9.34, 28.14], [5.48, 7.0, 26.38]], "largest_force_eV_per_A": 0.031}, "notes_on_the_results": {"warnings": ["Bi has few states at its Fermi level, which its faces, strain or doping can therefore move, and it's calculated without spin–orbit coupling. On this k-mesh its slab shows a gap of 0.14 eV, within which that level is unsure, and the standard errors allow half of it.", "The joined cell has rearranged, moving an atom of O in Ag₂SO₄ by 1.4 Å, and another search could end elsewhere.", "Alone, the slab of Ag₂SO₄ has rearranged, moving an atom of O by 1.4 Å, much as in the joined cell. Its bare levels are that slab's, and the work is measured against it."]}, "run_times": ["structure search with the learned potential PET-MAD and D3 (210 atoms): 820 s on 16 vCPUs (AMD EPYC).", "r²SCAN+rVV10 potentials and edges of a bulk crystal in our DFT code (14 atoms): 7 s on 16 vCPUs (AMD EPYC).", "HSE06 band edges of a bulk crystal in our DFT code (14 atoms): 24 s on 16 vCPUs (AMD EPYC).", "r²SCAN+rVV10 relaxation of a slab in our DFT code, 3 runs (42 to 210 atoms): 32 to 1,723 s each on 16 vCPUs (Intel Xeon).", "r²SCAN+rVV10 single point of a slab in our DFT code (210 atoms): 495 s on 60 vCPUs (Intel Xeon).", "r²SCAN+rVV10 single point of a slab in our DFT code, 2 runs (42 to 168 atoms): 40 to 378 s each on 16 vCPUs (Intel Xeon)."]}